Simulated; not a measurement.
{"material": "Fm-3m DyH₂(110) on Pbcn ZnTa₂O₆(010)", "family": "metals on semiconductors and insulators", "design": {"substrate": "ZnTa2O6", "film": "DyH2", "fit": 1}, "method": "Our DFT code. r²SCAN+rVV10 with PAW at 480 eV and a dipole correction, on two stoichiometric slabs that meet at one interface, in vacuum. A metal's slab is about 12 Å thick, and another's about 18 to 22 Å, or less in the densest crystals. The learned potential PET-MAD, with D3, thins the strained film, relaxes each slab's far face, and searches the placings of a few stored endings. It moves a magnetic metal, and some other magnets, only as a whole, and those thin as a usual metal does. For up to three pairs of endings, DFT then relaxes up to 6 Å on each side of the interface, with the rest of the film rigid, and the same atoms of each slab alone. The values are those of the pair with the highest work of separation less the cost of its two cuts, which is the potential's less what the bare slabs gain in DFT. Band edges are the unstrained bulk crystals' in HSE06, plus spin–orbit shifts from r²SCAN in VASP where an element is as heavy as Cu (in a magnet, only with Se, Br, Te or I). They are lined up by the atoms' potentials in each slab's middle, and followed to the interface along any field there. Where a metal's carriers enter r²SCAN's own bands, they are read just behind the relaxed atoms. The crystals were relaxed once beforehand in VASP's r²SCAN+rVV10, and PET-MAD ranked their faces.", "check_against_measurements": {"summary": "The barriers were compared with published measurements on 249 pairs, whatever face was measured and with a pair's two barriers related by its measured gap, and were 0.45 eV off for electrons and 0.53 for holes (root mean square), with the largest misses on wide gaps. Their differences between two substrates under one metal beat predicting none, though for electrons only narrowly without the gaps of over 5 eV, but those between two metals on one substrate didn't: they were 0.44 eV off against 0.38, though 70% of those measured at 0.2 eV or more had the right sign. The works were compared with those of 62 pairs, mostly from liquid drops on ceramics or glass and then raised by 28% (the median by which the solid metals' calculated surface energies exceed their liquids' measured surface tensions), and were 0.76 J/m² too high on average, most of all on nitrides, SiC and diamond, and their differences were worse than predicting none (1.04 against 0.54 J/m²). The dipole is unchecked. Where two metals' barriers were calculated to differ by 0.65 eV or more, the measured difference was typically a third of that, so a ranking of metals is the calculation's, and may not hold in real contacts. The 25 electron barriers that were calculated at 0.6 eV or less, with 1.5 eV or more for holes, were 0.5 eV too low on average. About a fifth of the library was added after this comparison: most of its magnets, ordered alloys and semimetals, every crystal of over 24 atoms, and those with Pr, Nd or a noble gas. Eleven electron barriers with those metals, seven of them Cr's, were then 0.77 eV off, or 0.43 without Cr on BN, which was 2.2 eV too low. Three more were stopped unfinished.", "properties": {"electron barrier": {"bar": "missed, with an error in a change of substrate of 0.63 eV, against a bar of 0.40 and 1.31 for predicting no change", "least_change_taken_as_resolved": "0.65 eV"}, "hole barrier": {"bar": "missed, with an error in a change of substrate of 0.80 eV, against a bar of 0.40 and 1.71 for predicting no change", "least_change_taken_as_resolved": "0.8 eV"}}, "failed": {"a barrier's change between two metals on one substrate": "an error of 0.44 eV, against a bar of 0.40 and 0.38 for predicting no change", "work of separation": "an error in a change of 1.04 J/m², against a bar of 0.45 and 0.54 for predicting no change"}}, "known_limit": "Against measurements of liquid metals on crystals with a gap, this method's works of separation did worse than predicting no change. They are those of ideal, clean faces, and can be many times the measured ones, above all on diamond, SiC and nitrides. Where our DFT code holds a lanthanide's 4f shell in the core, it uses pslibrary's PAW files with an added f projector. That projector was set by agreement with VASP, so a repeat in VASP isn't wholly independent.", "no_result": "The band edges of bulk ZnTa₂O₆ couldn't be calculated, so no DFT was run on the interface. The electrons did not reach self-consistency.", "run_times": ["r²SCAN+rVV10 potentials and edges of a bulk crystal in our DFT code (36 atoms): 16 s on 16 vCPUs (Intel Xeon).", "HSE06 band edges of a bulk crystal in our DFT code (36 atoms): 21 s on 60 vCPUs (AMD EPYC).", "a step, with no result: 999 s on 16 vCPUs (AMD EPYC).", "structure search with the learned potential PET-MAD and D3 (246 atoms): 666 s on 16 vCPUs (AMD EPYC)."]}